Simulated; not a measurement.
{"series": "Crystals of P and V", "what_changes": "the composition, and with it the structure", "about": "These values are gathered from the members' own records, and the series may have further members that aren't given here. A pair of members is compared in the methods that have both. The methods disagree on it if two put it in opposite orders, each by more than any stated margin, and it's otherwise too close to tell if one is within that margin. Signs are counted likewise. A percentage is null where the mean size is within the margin. Agreement between methods doesn't show that they're right.", "quantities": [{"quantity": "the static energy of formation from the elements, in eV an atom", "methods_and_checks": ["Plane-wave PAW DFT, with no Hubbard U or spin–orbit coupling. rev-vdW-DF2 made the structures, and the other functionals are single points on those. Each energy had a search for lower electronic states, and is extrapolated to no smearing. optB88-vdW is close kin to rev-vdW-DF2, so their agreement shows little, and RPBE has no dispersion, which leaves layered and molecular crystals strained or unbound. P is counted from black phosphorus. This sort of solid hasn't been checked against measurements here."], "members": [{"member": "VP4 in C2/c (15)", "rev-vdW-DF2": -0.387, "r²SCAN+rVV10": -0.438, "optB88-vdW": -0.366, "RPBE": -0.358}, {"member": "VP2 in C2/m (12)", "rev-vdW-DF2": -0.66, "r²SCAN+rVV10": -0.689, "optB88-vdW": -0.603, "RPBE": -0.614}, {"member": "VP in P6_3/mmc (194)", "rev-vdW-DF2": -0.852, "r²SCAN+rVV10": -0.91, "optB88-vdW": -0.813, "RPBE": -0.816}, {"member": "V4P3 in Cmcm (63)", "rev-vdW-DF2": -0.87, "r²SCAN+rVV10": -0.954, "optB88-vdW": -0.832, "RPBE": -0.845}, {"member": "V5P3 in P6_3/mcm (193)", "rev-vdW-DF2": -0.801, "r²SCAN+rVV10": -0.877, "optB88-vdW": -0.742, "RPBE": -0.783}, {"member": "V2P in Pnma (62)", "rev-vdW-DF2": -0.802, "r²SCAN+rVV10": -0.891, "optB88-vdW": -0.758, "RPBE": -0.787}, {"member": "V3P in P4_2/n (86)", "rev-vdW-DF2": -0.672, "r²SCAN+rVV10": -0.751, "optB88-vdW": -0.635, "RPBE": -0.668}], "agreement": {"margin": 0.01, "all methods": {"on_each_member's_sign": {"agree": 7, "disagree": 0}, "on_each_pair's_order": {"agree": 20, "disagree": 0, "too_close_to_tell": 1}}, "r²SCAN+rVV10 against rev-vdW-DF2": {"on_each_member's_sign": {"agree": 7, "disagree": 0}, "on_each_pair's_order": {"agree": 20, "disagree": 0, "too_close_to_tell": 1}, "mean_difference": -0.0666, "mean_absolute_difference_as_percent_of_the_mean_size": 9.2, "mean_absolute_difference_in_changes_between_members_as_percent_of_their_mean_size": 13.6}, "optB88-vdW against rev-vdW-DF2": {"on_each_member's_sign": {"agree": 7, "disagree": 0}, "on_each_pair's_order": {"agree": 20, "disagree": 0, "too_close_to_tell": 1}, "mean_difference": 0.0421, "mean_absolute_difference_as_percent_of_the_mean_size": 5.8, "mean_absolute_difference_in_changes_between_members_as_percent_of_their_mean_size": 8.2}, "RPBE against rev-vdW-DF2": {"on_each_member's_sign": {"agree": 7, "disagree": 0}, "on_each_pair's_order": {"agree": 20, "disagree": 0, "too_close_to_tell": 1}, "mean_difference": 0.0247, "mean_absolute_difference_as_percent_of_the_mean_size": 3.4, "mean_absolute_difference_in_changes_between_members_as_percent_of_their_mean_size": 9.1}}}]}